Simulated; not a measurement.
{"formula": "Fr2AuOH", "space_group": "P2_1/m", "property": "band gap", "method": {"name": "HSE06, without phonons or spin–orbit coupling, but for the values that name the coupling", "program": "dft", "known_error": "In our tests on 150 semiconductors to which it gave 1 to 4 eV, HSE06 missed the measured gap by 0.3 eV on average, and was up to about 1 eV too narrow in ionic ones."}, "notes": ["HSE06's band edges were sought on its k-mesh, at points where the ground state's bands lie at or near their edges, and where its own levels pointed to a narrower gap. So a place that symmetry doesn't fix is usually taken from those bands, and is only rough.", "The change that spin–orbit coupling makes to the gap is from HSE06 made self-consistent with it.", "In our tests on 16 gaps under 4 eV, HSE06 with the coupling was 0.2 eV narrower than measured on average, and it can be 1 eV narrower in an ionic crystal.", "Coordinates of k are in the reciprocal axes of the conventional cell.", "The remaining notes are on the crystal's structure and ground state.", "Nearly all the compounds of Fr from which the hull is built are copies of like elements' compounds, so a missing competing phase is likelier than usual."], "structure": {"cell": {"a": 7.129, "b": 4.599, "c": 9.649, "beta": 108.63}, "sites": [["Fr", "2e", 0.1988, 0.25, 0.3865], ["Fr", "2e", 0.2271, 0.25, 0.9589], ["Au", "2e", 0.6593, 0.25, 0.301], ["O", "2e", 0.8001, 0.25, 0.8296], ["H", "2e", 0.657, 0.25, 0.7893]], "relaxed_in": "r²SCAN+rVV10", "starting_structure": "a guess, made by putting other elements into another crystal's structure, with its cell estimated from like compounds, by learned potentials and a fit to DFT's volumes"}, "values": {"band_gap_eV": 2.74, "gap_type": "indirect", "valence_top_at": "zone-boundary point k = (0.5, 0.5, −0.5)", "conduction_bottom_at": "near k = (0.48, 0, −0.26)", "least_direct_gap_eV": 3.09, "least_direct_gap_at": "near k = (0.5, 0.42, 0)", "band_gap_with_spin_orbit_eV": 2.67, "least_direct_gap_with_spin_orbit_eV": 3.01}, "ground_state": {"method": "r²SCAN+rVV10", "program": "dft", "energy_above_hull_meV_per_atom": 35, "band_gap_eV": 2.47, "band_gap_with_spin_orbit_eV": 2.39, "magnetic_order": "none"}, "run_times": {"this_property": ["HSE06 single point with band energies (10 atoms, 36 k-points, bands at 6 k-points): 24 s on 32 vCPUs (Intel Xeon).", "HSE06 single point with band energies (10 atoms, 12 k-points, bands at 3 k-points): 13 s on 16 vCPUs (Intel Xeon).", "HSE06+SOC single point with band energies (10 atoms, 12 k-points, bands at 3 k-points): 13 min on 32 vCPUs (Intel Xeon).", "Together these used 7.1 vCPU-hours."]}}